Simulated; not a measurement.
{"film": "amorphous In–Ga oxide (In:Ga = 3:1)", "defect": "two H in an oxygen vacancy", "series": "Pairs of H in oxygen vacancies in amorphous In–Ga oxide (In:Ga = 3:1), from site to site", "method": "Plane-wave PAW DFT in our DFT code, at the one k-point (¼, ¼, ¼) and at the film's own fixed lattice. r²SCAN found the structures, with the middle of a smooth cutoff at 330 eV in the searches and then at 540 eV. HSE06, DD-PBE0 and HISS are single points at those structures, at 510 eV. DD-PBE0 has 1/ε∞ = 0.255 of exact exchange, by the film's calculated ε∞, and HISS is a double range-separated hybrid. An even number of electrons was relaxed without spin, and then tested for a lower magnetic state in r²SCAN, but in the hybrids only at saddles with a narrow gap. \"HSE06, relaxed\" is no single point, but has each structure converged again in HSE06. At each charge DFT relaxed starting structures about the site, and for a full shell that stayed there a learned potential proposed more. The lowest form at the site was taken, which needn't be the lowest in the cell. Where hops were searched, it then settled, step by step, into any lower minimum that it reaches with its electrons kept, either over less than 0.2 eV or, if that minimum is no hop away, by a way no higher than its lowest hop. Values are for the settled form unless they say otherwise. At charge 0 only forms with both H on metals were searched, and others may lie lower. At +2, which was searched less widely, the pair is H₂, or one H on metal with a hydroxyl near it. A hop moves an O or H by over 1.5 Å to another site, or changes what an H is bonded to. It keeps any trapped electrons at every minimum and saddle on its way, and in r²SCAN has a barrier back of at least 0.15 eV. Its barrier is r²SCAN's highest saddle over the start, with no zero-point energy or correction for images. Where it has several, those within 0.1 eV of that one were tested too, and some lower ones, as where its prefactor is large. Its rate adds the waiting time over any of them that lengthens the wait by a quarter or more in some method. An untested one may still be the slowest. A rate is along that one way, and counts no time in any minimum but the start. A hop's end may fall further. A single hop may be undone, so these aren't the activation energies of diffusion. Climbing-image nudged elastic bands (NEBs) ran towards the likeliest neighbouring minima. A saddle was sought at each hump, and any that converged was relaxed down both sides, until saddles, or NEBs with no hump, joined the two ends, or a few rounds had run. The lowest hops found are given, with each sort of end in turn. Rates are from harmonic transition-state theory with quantum modes and no thermal expansion, times Skodje and Truhlar's tunnelling factor for a parabolic barrier. A prefactor is one saddle's rate divided by exp(−barrier/kT), so it includes the zero-point energy, which the barrier leaves out. Every method's rate has r²SCAN's prefactor, in which any other mode within 15 cm⁻¹ of zero counts as 15. The modes are the whole cell's, at the lower cutoff. Structures and charges are r²SCAN's. In, Ga and Zn count as bonded to O within 2.65, 2.35 and 2.5 Å, and to H within 2.45, 2.2 and 2.25. A bond to O is broken or made if it passes that by 0.15 Å on both sides. Coordinates are in Å from the O, the vacant site, the H or the middle of two H.", "film's_making": "The film is modelled by 8 cubic, periodic and stoichiometric cells of 180 atoms, with no surface and no hydrogen of their own. A learned potential cooled each from a melt, at 10 K/ps from 1,900 to 700 K, at no pressure. r²SCAN relaxed the cells to zero pressure, though a cube keeps a shear stress of about 1 GPa, and aged them: it put a vacancy (neutral, and +2) or a proton at each O, or a hydride beside each metal atom, relaxed, undid that and relaxed again, and kept any form that was over 0.04 eV lower with no O–O or metal–metal bond. A wider search can still find lower ones. A sputtered or ALD film isn't made so, and its structure may differ.", "known_errors": "At 34 sites r²SCAN's search was repeated with twice the effort and another seed. Of their 50 lowest barriers, 37 stayed within 0.05 eV. The rest moved by a median of 24%, and three several-fold, mostly as the defect began in another form. At the full cutoff and with opposite finite differences, 12 hops' r²SCAN prefactors moved by 0.08 of a decade (root mean square; 20%), but the harmonic approximation itself wasn't tested. Converged again in cells eight times as large, in r²SCAN at the lower cutoff, 61 barriers moved by 0.10 eV (root mean square; 12% of their mean), and most where the defect rearranges the film widely. Nine more had saddles whose filled level lay over r²SCAN's conduction edge or within 0.3 eV of it, and at least four of those ionised. Even with their electrons kept at the defect, the nine fell by 25% on average (17% in HSE06 at those structures), and two by over 75%. At the same structures, 31 r²SCAN barriers differed in VASP by 0.05 eV (root mean square; 6%). Against the RPA at the same structures, 36 barriers of defects with H were on average 12% lower in r²SCAN, and 7 to 8% in HSE06 and DD-PBE0, while HISS's scattered by 12%. For 24 of bare vacancies, the root mean square difference was 5% in HSE06 and DD-PBE0, 10% in r²SCAN and 14% in HISS.", "lab_check": "We found no measured barrier or rate that is known to be this defect's, so these values are unchecked. Models of films' anneals and transistors' drift that were built on like calculations have missed their tests against measurements.", "cell": {"atoms": "In54 Ga18 O108", "side_Å": 13.27, "film's_density_g/cm³": 6.51}, "site": "cell 1, site 102 (In2Ga2), an O that was chosen at random, apart from its cell's others", "charges": [{"charge": "0", "start": {"vacant_O_site_in_the_perfect_film": {"its_metals_(and_how_many_O_each_has)": "Ga at 1.89 Å (4 O), Ga at 1.98 Å (5 O), In at 2.15 Å (6 O), In at 2.45 Å (6 O)", "Bader_charge_e": -1.32, "electron's_potential_energy_over_the_mean_at_O_eV": -0.24}, "hydrogen_is": "two H on metals", "hydrogen": [{"nearest_O_Å": 2.506, "its_metals": "Ga at 1.62 Å (3 O), In at 1.95 Å (5 O)", "other_H_Å": 2.1, "Bader_charge_e": -0.48}, {"nearest_O_Å": 2.391, "its_metals": "Ga at 1.66 Å (4 O), In at 2.07 Å (5 O)", "other_H_Å": 2.1, "Bader_charge_e": -0.47}]}, "search": "31 relaxations at neighbouring places, 13 NEBs and 21 saddles", "ionising": "It can give electrons to the conduction band, as it becomes one H on metal and a hydroxyl. In r²SCAN the lowest such way found has its top 0.94 eV over the start. That is only an upper bound, and has no rate, since the band lies well over its true edge at this k-point.", "hops": [{"hop": "H moves among the metals", "saddles_on_the_way": 1, "H_moves_Å": [0.73, 2.45], "film's_change": {"furthest_move": "O by 1.48 Å", "move_over_0.5_Å": "4 O", "bonds_broken": "3 In–O", "bonds_made": "2 In–O"}, "saddle": {"its_unstable_mode_moves_most": "H", "hydrogen": [{"nearest_O_Å": 2.44, "its_metals": "Ga at 1.60 Å (3 O), In at 2.03 Å (4 O)", "other_H_Å": 2.158, "Bader_charge_e": -0.5}, {"nearest_O_Å": 2.384, "its_metals": "In at 1.79 Å (4 O), In at 1.91 Å (5 O)", "other_H_Å": 2.158, "Bader_charge_e": -0.43}], "atoms_within_3.5_Å_of_the_moving_H_xyz": "H 0.00 0.00 0.00; In -1.53 -0.26 0.90; In 0.88 1.23 -1.17; H 0.10 -0.59 2.07; O 0.39 -0.60 -2.28; Ga -0.11 -2.11 -1.34; O 2.00 1.49 0.76; O -1.86 -1.69 -0.77; O -0.55 2.63 -0.43; O -1.53 1.21 2.35; Ga 1.31 -1.50 2.59; In -0.37 2.91 1.70", "imaginary_wavenumber_cm⁻¹": 77}, "end": {"hydrogen_is": "two H on metals", "hydrogen": [{"nearest_O_Å": 2.697, "its_metals": "Ga at 1.64 Å (3 O), In at 1.99 Å (4 O)", "other_H_Å": 2.534, "Bader_charge_e": -0.49}, {"nearest_O_Å": 2.26, "its_metals": "In at 1.77 Å (4 O), In at 1.95 Å (5 O)", "other_H_Å": 2.534, "Bader_charge_e": -0.43}]}, "end_over_the_start_eV": {"r²SCAN": 0.49, "HSE06": 0.57, "DD-PBE0": 0.57, "HISS": 0.63, "HSE06, relaxed": 0.54}, "barrier_eV": {"r²SCAN": 0.79, "HSE06": 0.84, "DD-PBE0": 0.84, "HISS": 0.93, "HSE06, relaxed": 0.84}, "barrier's_range_across_methods": {"eV": 0.14, "percent_of_their_mean": 16}, "zero-point_change_eV": -0.02, "rates": {"100 °C": {"prefactor_THz": 8.4, "log10_of_the_rate_per_second": {"r²SCAN": 2.3, "HSE06": 1.6, "DD-PBE0": 1.5, "HISS": 0.4, "HSE06, relaxed": 1.6}, "range_in_decades": 1.9, "H's_rate_over_D's": 1.0}, "250 °C": {"prefactor_THz": 8.4, "log10_of_the_rate_per_second": {"r²SCAN": 5.3, "HSE06": 4.8, "DD-PBE0": 4.8, "HISS": 4.0, "HSE06, relaxed": 4.9}, "range_in_decades": 1.3, "H's_rate_over_D's": 1.0}, "400 °C": {"prefactor_THz": 8.4, "log10_of_the_rate_per_second": {"r²SCAN": 7.0, "HSE06": 6.6, "DD-PBE0": 6.6, "HISS": 6.0, "HSE06, relaxed": 6.7}, "range_in_decades": 1.0, "H's_rate_over_D's": 1.0}}}, {"hop": "from two H on metals to H₂", "saddles_on_the_way": 1, "H_moves_Å": [3.94, 1.59], "film's_change": {"furthest_move": "O by 0.56 Å", "move_over_0.5_Å": "1 O and 1 Ga", "bonds_broken": "1 In–O"}, "saddle": {"its_unstable_mode_moves_most": "H", "hydrogen": [{"nearest_O_Å": 2.556, "its_metals": "Ga at 1.85 Å (3 O), In at 2.18 Å (5 O)", "other_H_Å": 0.979, "Bader_charge_e": -0.14}, {"nearest_O_Å": 2.32, "its_metals": "Ga at 1.73 Å (4 O)", "other_H_Å": 0.979, "Bader_charge_e": -0.29}], "atoms_within_3.5_Å_of_the_moving_H_xyz": "H 0.00 0.00 0.00; H 0.47 -0.23 -0.83; Ga 0.51 -0.38 1.74; In -2.03 0.69 0.39; Ga -0.58 -1.18 -1.83; O 2.28 -0.44 1.06; O 1.40 2.27 0.10; O -2.34 -0.69 -1.26; In 0.34 2.04 -1.83; O -0.69 -2.74 -0.70; O -0.24 0.32 -2.96; O -0.19 -1.99 2.26; O -1.44 2.54 -0.81; Ga 2.88 1.25 0.50; O 1.98 -2.02 -1.58; O 0.82 0.64 3.25", "imaginary_wavenumber_cm⁻¹": 759}, "end": {"hydrogen_is": "H₂", "hydrogen": [{"nearest_O_Å": 2.106, "its_metals": "In at 2.32 Å (5 O)", "other_H_Å": 0.747, "Bader_charge_e": -0.06}, {"nearest_O_Å": 2.126, "other_H_Å": 0.747, "Bader_charge_e": 0.04}], "trapped_electrons": {"of_the_highest_filled_level": "Ga with 3 O has 19% (and gains 0.57 e), In with 5 O has 18% (and gains 0.55 e)", "closest_of_those_metals": "Ga–In at 2.82 Å, against 3.38 in the perfect film"}}, "end_over_the_start_eV": {"r²SCAN": 0.33, "HSE06": 0.31, "DD-PBE0": 0.32, "HISS": 0.37, "HSE06, relaxed": 0.31}, "barrier_eV": {"r²SCAN": 1.24, "HSE06": 1.32, "DD-PBE0": 1.34, "HISS": 1.5, "HSE06, relaxed": 1.31}, "barrier's_range_across_methods": {"eV": 0.26, "percent_of_their_mean": 20}, "zero-point_change_eV": -0.07, "rates": {"100 °C": {"prefactor_THz": 120.0, "log10_of_the_rate_per_second": {"HSE06": -3.7, "DD-PBE0": -4.0, "HISS": -6.2, "HSE06, relaxed": -3.6}, "range_in_decades": 2.6, "H's_rate_over_D's": 2.2}, "250 °C": {"prefactor_THz": 65.0, "log10_of_the_rate_per_second": {"HSE06": 1.1, "DD-PBE0": 0.9, "HISS": -0.7, "HSE06, relaxed": 1.2}, "range_in_decades": 1.9, "H's_rate_over_D's": 1.8}, "400 °C": {"prefactor_THz": 50.0, "log10_of_the_rate_per_second": {"HSE06": 3.9, "DD-PBE0": 3.7, "HISS": 2.4, "HSE06, relaxed": 3.9}, "range_in_decades": 1.5, "H's_rate_over_D's": 1.6}}, "notes": ["At the saddle, in r²SCAN, the highest filled level lies over the conduction edge or within 0.3 eV of it, so in a larger cell the band may take its electrons."]}, {"hop": "from two H on metals to one H on metal and a hydroxyl", "saddles_on_the_way": 1, "H_moves_Å": [2.37, 0.24], "film's_change": {"furthest_move": "In by 0.37 Å", "bonds_broken": "1 In–O"}, "saddle": {"its_unstable_mode_moves_most": "H", "hydrogen": [{"nearest_O_Å": 1.385, "next_O_Å": 2.59, "between_those_O_Å": 2.92, "nearest_O's_metals": "Ga at 1.89 Å (4 O), In at 2.30 Å (5 O), In at 2.36 Å (5 O)", "its_metals": "Ga at 1.83 Å (3 O)", "other_H_Å": 2.141, "Bader_charge_e": 0.02}, {"nearest_O_Å": 2.386, "its_metals": "Ga at 1.64 Å (4 O), In at 2.12 Å (5 O)", "other_H_Å": 2.141, "Bader_charge_e": -0.49}], "atoms_within_3.5_Å_of_the_moving_H_xyz": "H 0.00 0.00 0.00; O 0.89 0.87 -0.59; Ga 0.14 -1.57 0.93; H -0.14 -1.31 -1.69; Ga 2.53 -0.03 -0.29; In -2.46 -0.58 -0.50; O 1.92 -1.72 0.27; In -0.14 0.55 -2.70; O 0.44 -0.77 2.61; O -1.86 1.22 -1.65; In -1.55 2.35 0.29; O -2.63 0.69 1.12; O -0.63 2.08 2.16; In -1.45 0.25 2.90; In 1.70 3.01 -0.31; O -0.67 -3.15 1.30", "imaginary_wavenumber_cm⁻¹": 1376}, "end": {"hydrogen_is": "one H on metal and a hydroxyl", "hydrogen": [{"nearest_O_Å": 0.978, "next_O_Å": 2.19, "between_those_O_Å": 3.0, "nearest_O's_metals": "Ga at 1.91 Å (4 O), In at 2.23 Å (5 O)", "other_H_Å": 3.206, "Bader_charge_e": 0.59}, {"nearest_O_Å": 2.369, "its_metals": "Ga at 1.77 Å (4 O), In at 1.93 Å (4 O)", "other_H_Å": 3.206, "Bader_charge_e": -0.47}], "trapped_electrons": {"of_the_highest_filled_level": "Ga with 3 O has 19% (and gains 0.63 e), In with 5 O has 16% (and gains 0.50 e)", "closest_of_those_metals": "Ga–In at 2.80 Å, against 3.38 in the perfect film"}}, "end_over_the_start_eV": {"r²SCAN": 0.47, "HSE06": 0.38, "DD-PBE0": 0.4, "HISS": 0.59, "HSE06, relaxed": 0.38}, "barrier_eV": {"r²SCAN": 1.24, "HSE06": 1.31, "DD-PBE0": 1.33, "HISS": 1.61, "HSE06, relaxed": 1.31}, "barrier's_range_across_methods": {"eV": 0.36, "percent_of_their_mean": 27}, "zero-point_change_eV": -0.1, "rates": {"100 °C": {"prefactor_THz": 1400.0, "log10_of_the_rate_per_second": {"HSE06": -2.6, "DD-PBE0": -2.9, "HISS": -6.6, "HSE06, relaxed": -2.6}, "range_in_decades": 4.0, "H's_rate_over_D's": 5.5}, "250 °C": {"prefactor_THz": 300.0, "log10_of_the_rate_per_second": {"HSE06": 1.8, "DD-PBE0": 1.6, "HISS": -1.0, "HSE06, relaxed": 1.8}, "range_in_decades": 2.8, "H's_rate_over_D's": 2.5}, "400 °C": {"prefactor_THz": 170.0, "log10_of_the_rate_per_second": {"HSE06": 4.4, "DD-PBE0": 4.2, "HISS": 2.2, "HSE06, relaxed": 4.4}, "range_in_decades": 2.2, "H's_rate_over_D's": 2.0}}, "notes": ["At the saddle, in r²SCAN, the highest filled level lies over the conduction edge or within 0.3 eV of it, so in a larger cell the band may take its electrons.", "At the end, in r²SCAN, the highest filled level lies over the conduction edge or within 0.3 eV of it, so in a larger cell the band may take its electrons."]}]}], "note_on_the_runs": "A run of rough relaxations has up to four, with the time of all and the steps of the longest.", "run_times": ["rough r²SCAN relaxations of a search, in our DFT code, 8 runs (181 atoms): 393 to 834 s each on 8 vCPUs (AMD EPYC, Intel Xeon).", "rough r²SCAN bands, with their saddles and descents, in our DFT code, 13 runs (181 atoms): 680 to 3,170 s each on 8 vCPUs (AMD EPYC).", "r²SCAN saddle search and single point, in our DFT code, 4 runs (181 atoms): 267 to 1,300 s each on 8 vCPUs (AMD EPYC, Intel Xeon).", "single points in HSE06, DD-PBE0, HISS, with the search for lower states, in our DFT code, 6 runs (181 atoms): 38 to 111 s each on one H200.", "HSE06 saddle search and single point, in our DFT code, 3 runs (181 atoms): 30 to 37 s each on one H200.", "r²SCAN relaxation and single point, in our DFT code, 3 runs (181 atoms): 252 to 328 s each on 8 vCPUs (AMD EPYC, Intel Xeon).", "HSE06 relaxation and single point, in our DFT code, 3 runs (181 atoms): 21 to 25 s each on one H200.", "the whole cell's rough r²SCAN force constants, by finite differences, in our DFT code, 4 runs (181 atoms): 180 to 236 s each on one H200."]}